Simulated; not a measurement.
{"series": "Pairs of N on a site of O with a defect on a site of Al in rhombohedral LaAlO3, at the charge +2", "what_changes": "the partner", "about": "These values are gathered from the members' own records, and the series may have further members that aren't given here. A pair of members is compared in the methods that have both. The methods disagree on it if two put it in opposite orders, each by more than any stated margin, and it's otherwise too close to tell if one is within that margin. Signs are counted likewise. A percentage is null where the mean size is within the margin. Agreement between methods doesn't show that they're right.", "quantities": [{"quantity": "the relaxation volume with the Fermi level tied to the conduction band's edge, in Å³", "methods_and_checks": ["Plane-wave PAW DFT, from supercells' stresses, with each method on its own lattice. Against measurements, and as a share of their mean size, HSE06 missed the volumes of 12 dopants in Si, Ge, GaAs and diamond by 20% on average, the pressure shifts of 16 levels in Si, Ge, GaAs and InP by 19%, and the traceless dipoles of 6 defects in Si and diamond by 26%, with every clear sign right. Most of those levels' shifts are largely the band's own. No other host was checked, and so no oxide or nitride."], "members": [{"member": "Hf on a site of Al", "HSE06": 16.3, "DD-r²SCAN": 16.4, "r²SCAN": 17.2}, {"member": "Mg on a site of Al", "HSE06": 15.1, "DD-r²SCAN": 14.9, "r²SCAN": 16.0}, {"member": "a vacancy of Al", "HSE06": 5.0, "DD-r²SCAN": 4.5, "r²SCAN": 5.1}], "agreement": {"margin": 0.7, "all methods": {"on_each_member's_sign": {"agree": 3, "disagree": 0}, "on_each_pair's_order": {"agree": 3, "disagree": 0}}, "DD-r²SCAN against HSE06": {"on_each_member's_sign": {"agree": 3, "disagree": 0}, "on_each_pair's_order": {"agree": 3, "disagree": 0}, "mean_difference": -0.2, "mean_absolute_difference_as_percent_of_the_mean_size": 2.2, "mean_absolute_difference_in_changes_between_members_as_percent_of_their_mean_size": 5.3}, "r²SCAN against HSE06": {"on_each_member's_sign": {"agree": 3, "disagree": 0}, "on_each_pair's_order": {"agree": 3, "disagree": 0}, "mean_difference": 0.633, "mean_absolute_difference_as_percent_of_the_mean_size": 5.2, "mean_absolute_difference_in_changes_between_members_as_percent_of_their_mean_size": 7.1}}}]}